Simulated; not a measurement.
{"property": "segregation of a dopant, solute or vacancy to a planar fault", "host": "InP", "host_structure": "zinc-blende", "fault": "antiphase boundary on (1 1 0)", "guest": "Y on a site of In, neutral", "series": ["Guests on sites of In at the antiphase boundary on (1 1 0) in zinc-blende InP"], "definition": "A segregation energy is that of the cell with the guest at a site, less that with it at the reference, 7.3 Å from the fault's middle. A negative one means that the fault binds the guest. The two elements change places across the boundary, so that as built like atoms bond, as many of each. As the clean fault relaxed, its two sides moved 0.7 Å sideways from the ideal structure's. The record is for this charge alone, which needn't be the stable one.", "method": "r²SCAN, with plane waves and PAW, in a fixed periodic cell of 192 sites, in which the faults lie 17 Å apart and the guest 11.8 Å from its images. The learned potential PET-MAD, which knows no charge, relaxed 16 starts, with the guest or its neighbours pushed off each site. r²SCAN relaxed every atom, from each ideal site, shaken and without symmetry. The plane waves faded out smoothly about a cutoff of 360 eV, with Gaussian smearing of 0.01 eV, and energies are taken to zero width. The k-mesh was 2×2×1, shifted off Γ. The DFT code's search for lower electronic states ran on each final structure, and included magnetic ones. HSE06 and PBEsol repeated the main sites as single points on r²SCAN's structures, at 300 and 300 eV. The structures were scaled by 0.995 for PBEsol, which brings the pure host to that functional's own volume. There is no spin–orbit coupling, and no vibration or temperature. Neighbours are listed out to 3.12 Å, or to 1.22 times the nearest one's distance if that is more.", "known_errors": "No segregation energy has been checked against a measurement. Wider or longer cells moved ten guests' energies by 0.003 eV (3%) on average, and at most by 0.019. A search with about three times the starts, and harder shakes, changed one of 32 cases drawn at random by over 0.01 eV: an interstitial H, by 0.08. None of those guests had a lone pair.", "doubts": ["Some of these results are doubtful; see the notes after them."], "segregation_energy_on_the_site_nearest_the_fault's_middle_eV": {"r2SCAN": 0.858, "HSE06": 0.875, "PBEsol": 0.781}, "agreement": "The methods agree on the sign. They span 0.094, or 11% of their mean size.", "lowest_site_near_the_fault": {"height_ang": -3.08, "segregation_energy_eV": {"r2SCAN": -0.123, "HSE06": -0.122, "PBEsol": -0.122}}, "sites": [{"height_ang": -1.02, "segregation_energy_eV": {"r2SCAN": 0.858, "HSE06": 0.875, "PBEsol": 0.781}, "r2SCAN": {"without_the_guest": {"neighbours_ang": "1 P at 2.552, 2 P at 2.594, 1 In at 2.752", "bader_charge_e": 0.67}, "neighbours_ang": "1 P at 2.650, 2 P at 2.688, 1 In at 3.022", "move_off_the_site_ang": 0.4, "bader_charge_e": 1.77, "gap_on_a_mesh_that_misses_the_band_edges_eV": 1.52}}, {"height_ang": -3.08, "segregation_energy_eV": {"r2SCAN": -0.123, "HSE06": -0.122, "PBEsol": -0.122}, "r2SCAN": {"without_the_guest": {"neighbours_ang": "2 P at 2.554, 1 P at 2.573, 1 P at 2.616", "bader_charge_e": 0.97}, "neighbours_ang": "2 P at 2.680, 1 P at 2.699, 1 P at 2.734", "move_off_the_site_ang": 0.07, "bader_charge_e": 1.86, "gap_on_a_mesh_that_misses_the_band_edges_eV": 1.54}}, {"height_ang": -5.27, "segregation_energy_eV": {"r2SCAN": 0.04}, "r2SCAN": {"without_the_guest": {"neighbours_ang": "1 P at 2.545, 1 P at 2.551, 2 P at 2.558", "bader_charge_e": 0.97}, "neighbours_ang": "1 P at 2.671, 2 P at 2.682, 1 P at 2.689", "move_off_the_site_ang": 0.02, "bader_charge_e": 1.86, "gap_on_a_mesh_that_misses_the_band_edges_eV": 1.57}}, {"height_ang": -7.27, "role": "the reference", "stands_at_eV": 0.0, "r2SCAN": {"without_the_guest": {"neighbours_ang": "3 P at 2.559, 1 P at 2.564", "bader_charge_e": 0.97}, "neighbours_ang": "3 P at 2.686, 1 P at 2.698", "move_off_the_site_ang": 0.04, "bader_charge_e": 1.86, "gap_on_a_mesh_that_misses_the_band_edges_eV": 1.57}}], "relaxation_volume_at_the_reference_from_the_cell's_pressure_r2SCAN_ang3": 10.7, "clean_fault_r2SCAN": {"energy_mJ_per_m2": 469, "expansion_along_the_normal_ang": 0.007, "volume_for_each_site_ang3": 25.77}, "perfect_crystal_r2SCAN": {"space_group": "F-43m (216)", "unstrained_cell_to_which_the_indices_refer": {"a_ang": 5.907, "b_ang": 5.907, "c_ang": 5.907, "alpha": 90.0, "beta": 90.0, "gamma": 90.0}, "bulk_modulus_at_fixed_shape_and_sites_GPa": 68, "unstrained_gap_eV": 1.03}, "structures_r2SCAN": {"about": "The atoms are those nearest the guest, in Å from it, with z along the fault's normal.", "cell_ang": [[0.0, 11.814, 0.0], [-12.53, 0.0, 0.0], [0.0, 0.0, 33.429]], "at_a_height_of_-1.02_ang": ["Y 0.000 0.000 0.000", "P 0.000 -1.739 -1.999", "P 2.283 1.387 0.304", "P -2.283 1.387 0.304", "In 0.000 -2.114 2.159", "P 2.113 2.267 2.323", "P -2.113 2.267 2.323", "In 0.000 -0.159 -4.004", "In 2.137 2.892 -1.823", "In -2.137 2.892 -1.823", "In 2.122 -3.132 -1.792", "In -2.122 -3.132 -1.792", "In 4.221 -0.309 0.297", "In -4.221 -0.309 0.297", "In 0.000 3.781 2.320", "P 0.000 -0.848 4.434", "P 2.087 1.331 -3.878", "P -2.087 1.331 -3.878", "P 0.000 4.296 -1.912"], "at_the_reference": ["Y 0.000 0.000 0.000", "P -2.171 1.574 -0.117", "P 2.171 1.574 -0.117", "P 0.000 -1.525 -2.213", "P 0.000 -1.541 2.215", "In -2.103 -2.965 2.007", "In 2.104 -2.965 2.007", "In -2.111 3.008 1.983", "In 2.112 3.008 1.983", "In -4.192 0.027 -0.032", "In 4.193 0.028 -0.032", "In 0.000 0.040 4.223", "In 0.000 0.020 -4.235", "In -2.102 -2.964 -2.230", "In 2.103 -2.964 -2.230", "In -2.113 3.012 -2.221", "In 2.113 3.012 -2.221"]}, "notes_on_the_results": {"doubts": ["The two farthest sites differ by 0.040 eV, or 5% of the largest energy near the fault, so the reference is that uncertain."]}, "run_times": ["r²SCAN relaxation of the perfect crystal, in the DFT code (2 atoms): 7 s on 8 vCPUs (AMD EPYC).", "a search of a boundary's structures on the learned potential PET-MAD (32 atoms): 33 s on 16 vCPUs (Intel Xeon).", "r²SCAN relaxation of a fault, with single points of it and of the perfect crystal, in the DFT code (32 atoms): 157 s on 16 vCPUs (AMD EPYC).", "a search of a guest's sites and forms on the learned potential PET-MAD (192 atoms): 97 s on 16 vCPUs (AMD EPYC).", "r²SCAN runs of the wide cell without a guest, in the DFT code, 2 runs (192 atoms): 14 to 101 s each on 16 vCPUs (AMD EPYC).", "r²SCAN relaxation and single point of a guest at one site, in the DFT code, 4 runs (192 atoms): 349 to 828 s each on 16 vCPUs (AMD EPYC, Intel Xeon).", "HSE06 single points on r²SCAN's structures, in the DFT code (192 atoms): 2,539 s on 32 vCPUs (AMD EPYC 9755).", "PBEsol search for the perfect crystal's volume, in the DFT code (2 atoms): 4 s on 8 vCPUs (AMD EPYC).", "PBEsol single points on r²SCAN's structures, in the DFT code, 3 runs (192 atoms): 137 to 428 s each on 16 vCPUs (AMD EPYC, AMD EPYC 9755, Intel Xeon Platinum 8259CL)."]}